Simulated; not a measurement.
{"material": "Cc Ga₂Se₃(010) on Fm-3m Ar(100)", "family": "junctions of semiconductors and insulators", "design": {"substrate": "Ar", "film": "Ga2Se3", "fit": 1}, "method": "One abrupt interface between two stoichiometric slabs in vacuum, at 0 K, with the film strained to the substrate. Indices are on the axes of each space group's standard setting. Each crystal was relaxed beforehand in r²SCAN+rVV10 in VASP. The learned potential PET-MAD ranked its faces and endings, and with D3 chose the arrangement, and but for magnetic metals and some other magnets set the film's thinning and inner displacements and each slab's far face, which DFT holds as they are. r²SCAN+rVV10 in our DFT code (PAW, 480 eV, dipole correction) relaxed up to 6 Å on each side of the interface, and the same atoms of each slab alone, for up to three pairs of endings. The values are those of the pair with the highest work of separation less the cost of its two cuts, which is the potential's less what the bare slabs gain in DFT. Band edges are those of the unstrained bulk crystals in HSE06, plus any spin–orbit shift from r²SCAN in VASP, lined up by the atoms' potentials in each slab's middle, and followed to the interface along any field there.", "check_against_measurements": {"summary": "The valence offsets were compared with published measurements on 103 pairs, whatever face was measured, and the conduction offsets on 40, many of them derived from measured gaps. They were 0.91 and 0.93 eV off (root mean square). Half of the valence offsets were within 0.38 eV, but 19 missed by over 1 eV, and the worst by 3.9 eV. Sorted afterwards, those with a face that is said to be made neutral by a partly filled plane, or with a warning of a field, did no better than predicting no change, and those with a gap of over 6 eV were about 1.2 eV off. The work and the dipole are unchecked. About a fifth of the library was added after this comparison: most of its magnets, ordered alloys and semimetals, every crystal of over 24 atoms, and those with Pr, Nd or a noble gas.", "properties": {"valence offset": {"bar": "missed, with a mean error in a change of 0.92 eV, against a bar of 0.35 and 1.76 for predicting no change", "least_change_taken_as_resolved": "0.95 eV"}, "conduction offset": {"bar": "missed, with a mean error in a change of 0.70 eV, against a bar of 0.35 and 1.42 for predicting no change", "least_change_taken_as_resolved": "0.95 eV"}}}, "known_limit": "Our DFT code often warns that a k-mesh, which is shifted off Γ, lacks the crystal's symmetry. For 107 bulk crystals with that warning, the HSE06 gaps were within 0.1 eV of VASP's. Its effect on the slabs is untested.", "warnings": ["Nothing tests how far the two crystals would react in time, or whether this interface could be grown. Other faces, endings or oxygen contents can give very different values."], "caution": "Some of these results are doubtful; see the notes after them.", "substrate": {"formula": "Ar", "space_group": "Fm-3m", "lattice_lengths_A": [5.176, 5.176, 5.176], "face": "(100)", "cells_in_the_ending": 1, "outer_planes_before_relaxing": "Ar, Ar at 2.6 Å", "hse06_gap_eV": 10.41, "r2scan_rvv10_gap_without_spin_orbit_coupling_eV": 9.53, "spin_orbit_coupling_included": false, "bare_ionisation_energy_eV": 10.9, "bare_electron_affinity_eV": 0.49}, "film": {"formula": "Ga2Se3", "space_group": "Cc", "lattice_lengths_A": [6.68, 11.665, 6.658], "face": "(010)", "cells_in_the_ending": 1, "outer_planes_before_relaxing": "GaSe₂, Ga₂Se₂ at 2.0 Å", "on_the_relaxed_bare_face": "each element's outermost atom lies at a depth of 0.0 Å for Se and 0.6 Å for Ga", "note": "The lattice lengths are the unstrained crystal's, and the bare levels the strained film's.", "hse06_gap_eV": 2.06, "r2scan_rvv10_gap_without_spin_orbit_coupling_eV": 1.6, "spin_orbit_coupling_included": true, "bare_ionisation_energy_eV": 5.77, "bare_electron_affinity_eV": 3.71}, "fit": "4 cells of Ga₂Se₃(010) on 12 of Ar(100), with [10-1] along [010], in 160.8 Å² and 244 atoms; the film is strained by −0.1% and −4.5% in the plane and +2.5% along its normal", "values": {"valence_offset_eV": 5.23, "conduction_offset_eV": -3.13, "work_of_separation_J_per_m2": 0.09, "shortest_distance_across_A": 3.77, "interface_dipole_eV": 0.1, "alignment": "straddling (type I), with the lower conduction edge in Ga₂Se₃ and the higher valence edge in Ga₂Se₃"}, "standard_errors": {}, "definitions": {"valence_offset_eV": "The film's valence edge less the substrate's.", "conduction_offset_eV": "The film's conduction edge less the substrate's.", "work_of_separation_J_per_m2": "The energy to part the interface into two relaxed slabs, with the film still strained.", "shortest_distance_across_A": "The shortest distance between an atom of the substrate and one of the film.", "interface_dipole_eV": "How far joining raises the film's levels against the substrate's, from where a common vacuum level puts them."}, "search": ["the learned potential PET-MAD, with D3's dispersion, relaxed 32 placings, and has a work of separation of 0.12 J/m² for this one", "Ga₂Se₃ ends, before relaxing and in one cell of its face, in GaSe₂, Ga₂Se₂ at 2.0 Å"], "other_endings": [], "bonding": "shortest distance across 3.77 Å (Se–Ar, the film's atom first); contacts within 1.17 times their covalent radii and 0.7 Å of both atoms' shortest: none", "structure": {"cell_A": [[-7.321, 7.321, 0.0], [-10.981, -10.981, 0.0], [0.0, 0.0, 56.0]], "symbols": "Ar Ar Ar Ar Ar Ar Ar Ar Ar Ar Ar Ar Ar Ar Ar Ar Ar Ar Ar Ar Ar Ar Ar Ar Ar Ar Ar Ar Ar Ar Ar Ar Ar Ar Ar Ar Ar Ar Ar Ar Ar Ar Ar Ar Ar Ar Ar Ar Ar Ar Ar Ar Ar Ar Ar Ar Ar Ar Ar Ar Ar Ar Ar Ar Ar Ar Ar Ar Ar Ar Ar Ar Ar Ar Ar Ar Ar Ar Ar Ar Ar Ar Ar Ar Se Se Ga Se Ga Ga Se Ga Se Se Se Se Ga Se Ga Ga Se Ga Se Se Se Se Ga Se Ga Ga Se Ga Se Se Se Se Ga Se Ga Ga Se Ga Se Se Se Se Ga Se Ga Ga Se Ga Se Se Se Se Ga Se Ga Ga Se Ga Se Se Se Se Ga Se Ga Ga Se Ga Se Se Se Se Ga Se Ga Ga Se Ga Se Se Se Se Ga Se Ga Ga Se Ga Se Se Se Se Ga Se Ga Ga Se Ga Se Se Se Se Ga Se Ga Ga Se Ga Se Se Se Se Ga Se Ga Ga Se Ga Se Se Se Se Ga Se Ga Ga Se Ga Se Se Se Se Ga Se Ga Ga Se Ga Se Se Se Se Ga Se Ga Ga Se Ga Se Se Se Se Ga Se Ga Ga Se Ga Se Se", "substrate_atoms": 84, "positions_from_the_learned_potential_A": [[-14.7, -3.67, 7.09], [-12.84, -1.84, 9.83], [-14.64, -3.66, 12.56], [-12.81, -1.83, 15.15], [-14.64, -3.66, 17.74], [-12.75, -1.74, 20.26], [-12.16, -3.1, 23.47], [-11.04, -7.33, 7.09], [-9.18, -5.5, 9.83], [-10.98, -7.32, 12.56], [-9.15, -5.49, 15.15], [-10.98, -7.32, 17.74], [-9.27, -5.82, 20.59], [-11.35, -9.14, 23.57], [-11.04, -3.67, 7.09], [-9.18, -1.84, 9.83], [-10.98, -3.66, 12.56], [-9.15, -1.83, 15.15], [-10.98, -3.66, 17.74], [-9.21, -2.23, 20.94], [-9.91, -5.85, 24.22], [-11.04, -0.01, 7.09], [-9.18, 1.82, 9.83], [-10.98, 0.0, 12.56], [-9.15, 1.83, 15.15], [-10.98, 0.0, 17.74], [-9.19, 1.98, 20.4], [-10.66, 0.25, 24.19], [-7.38, -7.33, 7.09], [-5.52, -5.5, 9.83], [-7.32, -7.32, 12.56], [-5.49, -5.49, 15.15], [-7.32, -7.32, 17.74], [-5.59, -5.47, 20.4], [-14.19, -0.11, 23.12], [-7.38, -3.67, 7.09], [-5.52, -1.84, 9.83], [-7.32, -3.66, 12.56], [-5.49, -1.83, 15.15], [-7.32, -3.66, 17.74], [-5.37, -1.8, 20.41], [-7.28, -3.31, 23.87], [-7.38, -0.01, 7.09], [-5.52, 1.82, 9.83], [-7.32, -0.0, 12.56], [-5.49, 1.83, 15.15], [-7.32, -0.0, 17.74], [-5.32, 1.85, 20.42], [-7.31, 0.13, 22.82], [-7.38, 3.65, 7.09], [-5.52, 5.48, 9.83], [-7.32, 3.66, 12.56], [-5.49, 5.49, 15.15], [-7.32, 3.66, 17.74], [-5.61, 5.43, 20.51], [-7.38, 3.63, 23.92], [-3.72, -3.67, 7.09], [-1.86, -1.84, 9.83], [-3.66, -3.66, 12.56], [-1.83, -1.83, 15.15], [-3.66, -3.66, 17.74], [-1.68, -1.3, 21.63], [-3.82, -3.75, 23.05], [-3.72, -0.01, 7.09], [-1.86, 1.82, 9.83], [-3.66, -0.0, 12.56], [-1.83, 1.83, 15.15], [-3.66, -0.0, 17.74], [-12.71, -9.06, 20.27], [-3.96, -0.05, 24.19], [-3.72, 3.65, 7.09], [-12.84, -5.5, 9.83], [-3.66, 3.66, 12.56], [-12.81, -5.49, 15.15], [-3.66, 3.66, 17.74], [-12.86, -5.37, 20.71], [-3.52, 3.5, 23.12], [-0.06, -0.01, 7.09], [-9.18, -9.16, 9.83], [0.0, 0.0, 12.56], [-9.15, -9.15, 15.15], [0.0, 0.0, 17.74], [-16.25, -2.06, 20.93], [-15.95, -4.37, 24.08], [-13.16, -1.9, 48.91], [-10.54, 0.65, 48.77], [-7.52, -4.9, 48.33], [-10.03, -2.38, 46.84], [-10.41, -4.77, 46.76], [-13.97, -1.17, 46.79], [-6.39, -6.06, 46.56], [-11.03, -1.58, 44.77], [-13.3, -2.08, 44.73], [-10.31, 0.74, 44.72], [-9.84, -2.45, 42.81], [-6.43, -6.21, 42.79], [-10.57, -4.77, 42.77], [-13.26, -1.93, 40.87], [-13.59, -4.34, 40.8], [-10.84, -1.59, 40.76], [-10.52, 0.82, 40.68], [-7.82, -2.02, 38.78], [-10.09, -2.56, 38.76], [-6.18, -6.11, 38.74], [-13.04, -2.0, 36.84], [-10.55, 0.65, 36.82], [-7.37, -5.23, 36.8], [-10.06, -2.39, 34.9], [-10.39, -4.79, 34.82], [-14.04, -1.13, 34.78], [-6.4, -6.05, 34.71], [-11.03, -1.57, 32.81], [-13.29, -2.1, 32.79], [-10.3, 0.75, 32.77], [-9.85, -2.46, 30.86], [-6.43, -6.2, 30.86], [-10.58, -4.79, 30.81], [-13.25, -1.95, 29.01], [-13.52, -4.38, 28.8], [-10.86, -1.57, 28.82], [-10.49, 0.82, 28.73], [-7.97, -1.71, 27.25], [-10.07, -2.57, 26.82], [-6.29, -6.01, 26.68], [-12.24, -8.31, 48.91], [-9.62, -5.75, 48.77], [-13.93, -3.99, 48.33], [-9.11, -8.78, 46.84], [-16.82, -3.85, 46.76], [-13.06, -7.58, 46.79], [-12.8, -5.15, 46.56], [-10.11, -7.99, 44.77], [-12.38, -8.49, 44.73], [-9.39, -5.66, 44.72], [-8.92, -8.86, 42.81], [-12.83, -5.3, 42.79], [-16.98, -3.86, 42.77], [-12.35, -8.33, 40.87], [-1.69, 0.24, 40.8], [-9.93, -7.99, 40.76], [-9.6, -5.59, 40.68], [-14.23, -1.11, 38.78], [-9.17, -8.96, 38.76], [-12.59, -5.2, 38.74], [-12.13, -8.4, 36.84], [-9.63, -5.76, 36.82], [-13.77, -4.31, 36.8], [-9.14, -8.79, 34.9], [-16.79, -3.88, 34.82], [-13.13, -7.54, 34.78], [-12.81, -5.13, 34.71], [-10.11, -7.97, 32.81], [-12.37, -8.5, 32.79], [-9.38, -5.66, 32.77], [-8.93, -8.86, 30.86], [-12.84, -5.29, 30.85], [-16.98, -3.87, 30.81], [-12.34, -8.36, 29.01], [-1.62, 0.19, 28.79], [-9.95, -7.97, 28.82], [-9.57, -5.58, 28.74], [-14.37, -0.79, 27.24], [-9.15, -8.95, 26.81], [-12.72, -5.11, 26.67], [-7.67, 3.59, 48.91], [-16.03, -4.84, 48.77], [-2.03, 0.59, 48.33], [-4.54, 3.11, 46.84], [-4.92, 0.73, 46.76], [-8.48, 4.32, 46.79], [-0.9, -0.57, 46.56], [-5.54, 3.91, 44.77], [-7.81, 3.41, 44.73], [-15.8, -4.75, 44.72], [-4.35, 3.04, 42.81], [-0.94, -0.72, 42.79], [-5.08, 0.72, 42.77], [-7.77, 3.56, 40.87], [-8.1, 1.15, 40.8], [-5.35, 3.9, 40.76], [-16.01, -4.67, 40.68], [-13.32, -7.52, 38.78], [-4.6, 2.93, 38.76], [-0.69, -0.62, 38.74], [-7.55, 3.49, 36.84], [-16.04, -4.84, 36.82], [-1.88, 0.26, 36.8], [-4.57, 3.1, 34.9], [-4.9, 0.7, 34.82], [-8.55, 4.36, 34.78], [-0.91, -0.56, 34.71], [-5.54, 3.92, 32.81], [-7.8, 3.39, 32.79], [-15.79, -4.74, 32.77], [-4.36, 3.03, 30.86], [-0.94, -0.71, 30.85], [-5.08, 0.71, 30.81], [-7.78, 3.54, 29.01], [-8.03, 1.11, 28.8], [-5.39, 3.93, 28.82], [-15.98, -4.67, 28.74], [-13.48, -7.2, 27.24], [-4.6, 2.94, 26.81], [-0.8, -0.54, 26.67], [-6.75, -2.82, 48.91], [-4.13, -0.26, 48.77], [-8.44, 1.5, 48.33], [-3.62, -3.29, 46.84], [-11.33, 1.64, 46.76], [-7.57, -2.09, 46.79], [-7.31, 0.34, 46.56], [-4.62, -2.5, 44.77], [-6.89, -3.0, 44.73], [-3.9, -0.17, 44.72], [-3.43, -3.37, 42.81], [-7.34, 0.19, 42.79], [-11.49, 1.63, 42.77], [-6.86, -2.84, 40.87], [-7.18, -5.25, 40.8], [-4.44, -2.5, 40.76], [-4.11, -0.1, 40.68], [-8.74, 4.38, 38.78], [-3.68, -3.47, 38.76], [-7.09, 0.29, 38.74], [-6.64, -2.91, 36.84], [-4.14, -0.27, 36.82], [-8.28, 1.18, 36.8], [-3.65, -3.3, 34.9], [-11.3, 1.61, 34.82], [-7.64, -2.05, 34.78], [-7.32, 0.36, 34.71], [-4.62, -2.48, 32.81], [-6.88, -3.01, 32.79], [-3.89, -0.17, 32.77], [-3.44, -3.38, 30.86], [-7.35, 0.21, 30.85], [-11.49, 1.62, 30.81], [-6.85, -2.86, 29.03], [-7.11, -5.29, 28.8], [-4.46, -2.48, 28.82], [-4.08, -0.09, 28.73], [-8.9, 4.7, 27.24], [-3.69, -3.46, 26.8], [-7.21, 0.38, 26.68]], "relaxed_positions_A": [[-14.7, -3.67, 7.09], [-12.84, -1.84, 9.83], [-14.64, -3.66, 12.56], [-12.81, -1.83, 15.15], [-14.64, -3.66, 17.74], [-12.75, -1.74, 20.26], [-12.16, -3.1, 23.47], [-11.04, -7.33, 7.09], [-9.18, -5.5, 9.83], [-10.98, -7.32, 12.56], [-9.15, -5.49, 15.15], [-10.98, -7.32, 17.74], [-9.27, -5.82, 20.59], [-11.35, -9.14, 23.57], [-11.04, -3.67, 7.09], [-9.18, -1.84, 9.83], [-10.98, -3.66, 12.56], [-9.15, -1.83, 15.15], [-10.98, -3.66, 17.74], [-9.21, -2.23, 20.94], [-9.91, -5.85, 24.22], [-11.04, -0.01, 7.09], [-9.18, 1.82, 9.83], [-10.98, 0.0, 12.56], [-9.15, 1.83, 15.15], [-10.98, 0.0, 17.74], [-9.19, 1.98, 20.4], [-10.66, 0.25, 24.19], [-7.38, -7.33, 7.09], [-5.52, -5.5, 9.83], [-7.32, -7.32, 12.56], [-5.49, -5.49, 15.15], [-7.32, -7.32, 17.74], [-5.59, -5.47, 20.4], [-14.19, -0.11, 23.12], [-7.38, -3.67, 7.09], [-5.52, -1.84, 9.83], [-7.32, -3.66, 12.56], [-5.49, -1.83, 15.15], [-7.32, -3.66, 17.74], [-5.37, -1.8, 20.41], [-7.28, -3.31, 23.87], [-7.38, -0.01, 7.09], [-5.52, 1.82, 9.83], [-7.32, 0.0, 12.56], [-5.49, 1.83, 15.15], [-7.32, 0.0, 17.74], [-5.32, 1.85, 20.42], [-7.31, 0.13, 22.82], [-7.38, 3.65, 7.09], [-5.52, 5.48, 9.83], [-7.32, 3.66, 12.56], [-5.49, 5.49, 15.15], [-7.32, 3.66, 17.74], [-5.61, 5.43, 20.51], [-7.38, 3.63, 23.92], [-3.72, -3.67, 7.09], [-1.86, -1.84, 9.83], [-3.66, -3.66, 12.56], [-1.83, -1.83, 15.15], [-3.66, -3.66, 17.74], [-1.68, -1.3, 21.63], [-3.82, -3.75, 23.05], [-3.72, -0.01, 7.09], [-1.86, 1.82, 9.83], [-3.66, 0.0, 12.56], [-1.83, 1.83, 15.15], [-3.66, 0.0, 17.74], [-12.71, -9.06, 20.27], [-3.96, -0.05, 24.19], [-3.72, 3.65, 7.09], [-12.84, -5.5, 9.83], [-3.66, 3.66, 12.56], [-12.81, -5.49, 15.15], [-3.66, 3.66, 17.74], [-12.86, -5.37, 20.71], [-3.52, 3.5, 23.12], [-0.06, -0.01, 7.09], [-9.18, -9.16, 9.83], [0.0, 0.0, 12.56], [-9.15, -9.15, 15.15], [0.0, 0.0, 17.74], [-16.25, -2.06, 20.93], [-15.95, -4.37, 24.08], [-13.16, -1.9, 48.91], [-10.54, 0.65, 48.77], [-7.52, -4.9, 48.33], [-10.03, -2.38, 46.84], [-10.41, -4.77, 46.76], [-13.97, -1.17, 46.79], [-6.39, -6.06, 46.56], [-11.03, -1.58, 44.77], [-13.3, -2.08, 44.73], [-10.31, 0.74, 44.72], [-9.84, -2.45, 42.81], [-6.43, -6.21, 42.79], [-10.57, -4.77, 42.77], [-13.26, -1.93, 40.87], [-13.59, -4.34, 40.8], [-10.84, -1.59, 40.76], [-10.52, 0.82, 40.68], [-7.82, -2.02, 38.78], [-10.09, -2.56, 38.76], [-6.18, -6.11, 38.74], [-13.04, -2.0, 36.84], [-10.55, 0.65, 36.82], [-7.37, -5.23, 36.8], [-10.06, -2.39, 34.9], [-10.39, -4.79, 34.82], [-14.04, -1.13, 34.78], [-6.4, -6.05, 34.71], [-11.03, -1.57, 32.81], [-13.29, -2.1, 32.79], [-10.3, 0.75, 32.77], [-9.85, -2.46, 30.86], [-6.43, -6.2, 30.86], [-10.58, -4.79, 30.81], [-13.25, -1.95, 29.01], [-13.52, -4.38, 28.8], [-10.86, -1.57, 28.82], [-10.49, 0.82, 28.73], [-7.97, -1.71, 27.25], [-10.07, -2.57, 26.82], [-6.29, -6.01, 26.68], [-12.24, -8.31, 48.91], [-9.62, -5.75, 48.77], [-13.93, -3.99, 48.33], [-9.11, -8.78, 46.84], [-16.82, -3.85, 46.76], [-13.06, -7.58, 46.79], [-12.8, -5.15, 46.56], [-10.11, -7.99, 44.77], [-12.38, -8.49, 44.73], [-9.39, -5.66, 44.72], [-8.92, -8.86, 42.81], [-12.83, -5.3, 42.79], [-16.98, -3.86, 42.77], [-12.35, -8.33, 40.87], [-1.69, 0.24, 40.8], [-9.93, -7.99, 40.76], [-9.6, -5.59, 40.68], [-14.23, -1.11, 38.78], [-9.17, -8.96, 38.76], [-12.59, -5.2, 38.74], [-12.13, -8.4, 36.84], [-9.63, -5.76, 36.82], [-13.77, -4.31, 36.8], [-9.14, -8.79, 34.9], [-16.79, -3.88, 34.82], [-13.13, -7.54, 34.78], [-12.81, -5.13, 34.71], [-10.11, -7.97, 32.81], [-12.37, -8.5, 32.79], [-9.38, -5.66, 32.77], [-8.93, -8.86, 30.86], [-12.84, -5.29, 30.85], [-16.98, -3.87, 30.81], [-12.34, -8.36, 29.01], [-1.62, 0.19, 28.79], [-9.95, -7.97, 28.82], [-9.57, -5.58, 28.74], [-14.37, -0.79, 27.24], [-9.15, -8.95, 26.81], [-12.72, -5.11, 26.67], [-7.67, 3.59, 48.91], [-16.03, -4.84, 48.77], [-2.03, 0.59, 48.33], [-4.54, 3.11, 46.84], [-4.92, 0.73, 46.76], [-8.48, 4.32, 46.79], [-0.9, -0.57, 46.56], [-5.54, 3.91, 44.77], [-7.81, 3.41, 44.73], [-15.8, -4.75, 44.72], [-4.35, 3.04, 42.81], [-0.94, -0.72, 42.79], [-5.08, 0.72, 42.77], [-7.77, 3.56, 40.87], [-8.1, 1.15, 40.8], [-5.35, 3.9, 40.76], [-16.01, -4.67, 40.68], [-13.32, -7.52, 38.78], [-4.6, 2.93, 38.76], [-0.69, -0.62, 38.74], [-7.55, 3.49, 36.84], [-16.04, -4.84, 36.82], [-1.88, 0.26, 36.8], [-4.57, 3.1, 34.9], [-4.9, 0.7, 34.82], [-8.55, 4.36, 34.78], [-0.91, -0.56, 34.71], [-5.54, 3.92, 32.81], [-7.8, 3.39, 32.79], [-15.79, -4.74, 32.77], [-4.36, 3.03, 30.86], [-0.94, -0.71, 30.85], [-5.08, 0.71, 30.81], [-7.78, 3.54, 29.01], [-8.03, 1.11, 28.8], [-5.39, 3.93, 28.82], [-15.98, -4.67, 28.74], [-13.48, -7.2, 27.24], [-4.6, 2.94, 26.81], [-0.8, -0.54, 26.67], [-6.75, -2.82, 48.91], [-4.13, -0.26, 48.77], [-8.44, 1.5, 48.33], [-3.62, -3.29, 46.84], [-11.33, 1.64, 46.76], [-7.57, -2.09, 46.79], [-7.31, 0.34, 46.56], [-4.62, -2.5, 44.77], [-6.89, -3.0, 44.73], [-3.9, -0.17, 44.72], [-3.43, -3.37, 42.81], [-7.34, 0.19, 42.79], [-11.49, 1.63, 42.77], [-6.86, -2.84, 40.87], [-7.18, -5.25, 40.8], [-4.44, -2.5, 40.76], [-4.11, -0.1, 40.68], [-8.74, 4.38, 38.78], [-3.68, -3.47, 38.76], [-7.09, 0.29, 38.74], [-6.64, -2.91, 36.84], [-4.14, -0.27, 36.82], [-8.28, 1.18, 36.8], [-3.65, -3.3, 34.9], [-11.3, 1.61, 34.82], [-7.64, -2.05, 34.78], [-7.32, 0.36, 34.71], [-4.62, -2.48, 32.81], [-6.88, -3.01, 32.79], [-3.89, -0.17, 32.77], [-3.44, -3.38, 30.86], [-7.35, 0.21, 30.85], [-11.49, 1.62, 30.81], [-6.85, -2.86, 29.03], [-7.11, -5.29, 28.8], [-4.46, -2.48, 28.82], [-4.08, -0.09, 28.73], [-8.9, 4.7, 27.24], [-3.69, -3.46, 26.8], [-7.21, 0.38, 26.68]], "largest_force_eV_per_A": 0.068}, "notes_on_the_results": {"warnings": ["The joined cell has rearranged, moving an atom of Ar in Ar by 2.8 Å, and another search could end elsewhere."]}, "run_times": ["structure search with the learned potential PET-MAD and D3 (244 atoms): 466 s on 16 vCPUs (AMD EPYC).", "r²SCAN+rVV10 potentials and edges of a bulk crystal in our DFT code, 2 runs (1 to 10 atoms): 9 to 39 s each on 16 vCPUs (AMD EPYC, Intel Xeon).", "HSE06 band edges of a bulk crystal in our DFT code, 2 runs (1 to 10 atoms): 5 to 19 s each on 16 vCPUs (AMD EPYC).", "r²SCAN+rVV10 relaxation of a slab in our DFT code, 3 runs (84 to 244 atoms): 38 to 381 s each on 16 vCPUs (AMD EPYC).", "r²SCAN+rVV10 single point of a slab in our DFT code, 3 runs (84 to 244 atoms): 79 to 397 s each on 16 vCPUs (AMD EPYC, Intel Xeon)."]}